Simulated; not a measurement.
{"formula": "SnAs2Se4", "space_group": "R-3m", "property": "band gap", "method": {"name": "HSE06, without phonons or spin–orbit coupling, but for the values that name the coupling", "program": "dft", "known_error": "In our tests on 27 semiconductors to which it gave under 1 eV, HSE06 missed the measured gap by 0.2 eV on average."}, "notes": ["HSE06's band edges were sought on its k-mesh, at points where the ground state's bands lie at or near their edges, and where its own levels pointed to a narrower gap. So a place that symmetry doesn't fix is usually taken from those bands, and is only rough.", "The change that spin–orbit coupling makes to the gap is from HSE06 made self-consistent with it.", "Coordinates of k are in the reciprocal axes of the conventional cell."], "values": {"band_gap_eV": 0.57, "gap_type": "indirect", "valence_top_at": "near k = (0.19, 0, 0.85)", "conduction_bottom_at": "zone-boundary point k = (0, 0, 1.5)", "least_direct_gap_eV": 0.7, "least_direct_gap_at": "zone-boundary point k = (0, 0, 1.5)", "band_gap_with_spin_orbit_eV": 0.52, "least_direct_gap_with_spin_orbit_eV": 0.66}, "structure": {"cell": {"a": 3.888, "c": 38.449}, "sites": [["Sn", "3a", 0, 0, 0], ["As", "6c", 0, 0, 0.4272], ["Se", "6c", 0, 0, 0.1298], ["Se", "6c", 0, 0, 0.2848]], "relaxed_in": "r²SCAN+rVV10", "starting_structure": "a guess, made by putting other elements into a structure that a learned potential had relaxed, and scaling its cell"}, "ground_state": {"method": "r²SCAN+rVV10", "program": "dft", "energy_above_hull_meV_per_atom": 80, "band_gap_eV": 0.39, "band_gap_with_spin_orbit_eV": 0.35, "magnetic_order": "none"}, "run_times": {"this_property": ["HSE06 single point with band energies, 2 runs (7 atoms): 13 s (25 k-points, bands at 2 k-points) and 27 s (98 k-points, bands at 7 k-points) on 16 vCPUs (AMD EPYC).", "HSE06+SOC single point with band energies (7 atoms, 25 k-points, bands at 2 k-points): 59 s on 16 vCPUs (AMD EPYC).", "Together these used 26 vCPU-minutes."]}}